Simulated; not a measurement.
{"series": "Ordered monolayers: O–H* + R–Si(OH)₃ → O–Si(OH)₂R* + H₂O; α-quartz SiO₂(0001) with 9.7 geminal silanols per nm²; 2.44 molecules per nm²", "what_changes": "the tail", "about": "These values are gathered from the members' own records, and the series may have further members that aren't given here. A pair of members is compared in the methods that have both. The methods disagree on it if two put it in opposite orders, each by more than any stated margin, and it's otherwise too close to tell if one is within that margin. Signs are counted likewise. A percentage is null where the mean size is within the margin. Agreement between methods doesn't show that they're right.", "quantities": [{"quantity": "the energy of the equation, per molecule, in eV", "methods_and_checks": ["Plane-wave PAW DFT in VASP 6.6.1, at 0 K with no vibrations. rev-vdW-DF2 relaxed the structures, and r²SCAN+rVV10, optB88-vdW and BEEF-vdW are single points on those. These calculations missed our marks against measured monolayers, as their changes of work function are off by 69 to 87%, mostly too negative, and their energies are unchecked. A second, harder search of 55 random layers found a packing over 0.1 eV lower for 3 of them, by up to 0.3 eV (16%). It moved their changes of work function, which depend strongly on the packing, by about 0.14 eV (12%) on average, and by up to 1.6 eV."], "members": [{"member": "R = 1H,1H,2H,2H-perfluorohexyl", "rev-vdW-DF2": -0.86, "r²SCAN+rVV10": -1.0, "optB88-vdW": -1.24, "BEEF-vdW": -0.72}, {"member": "R = pentafluorophenyl", "rev-vdW-DF2": -0.72, "r²SCAN+rVV10": -0.84, "optB88-vdW": -0.98, "BEEF-vdW": -0.56}, {"member": "R = 1H,1H,2H,2H-perfluorodecyl", "rev-vdW-DF2": -0.99, "r²SCAN+rVV10": -1.26, "optB88-vdW": -1.61, "BEEF-vdW": -0.94}], "agreement": {"margin": 0.1, "all methods": {"on_each_member's_sign": {"agree": 3, "disagree": 0}, "on_each_pair's_order": {"agree": 3, "disagree": 0}}, "r²SCAN+rVV10 against rev-vdW-DF2": {"on_each_member's_sign": {"agree": 3, "disagree": 0}, "on_each_pair's_order": {"agree": 3, "disagree": 0}, "mean_difference": -0.177, "mean_absolute_difference_as_percent_of_the_mean_size": 20.6, "mean_absolute_difference_in_changes_between_members_as_percent_of_their_mean_size": 55.6}, "optB88-vdW against rev-vdW-DF2": {"on_each_member's_sign": {"agree": 3, "disagree": 0}, "on_each_pair's_order": {"agree": 3, "disagree": 0}, "mean_difference": -0.42, "mean_absolute_difference_as_percent_of_the_mean_size": 49.0, "mean_absolute_difference_in_changes_between_members_as_percent_of_their_mean_size": 133.3}, "BEEF-vdW against rev-vdW-DF2": {"on_each_member's_sign": {"agree": 3, "disagree": 0}, "on_each_pair's_order": {"agree": 3, "disagree": 0}, "mean_difference": 0.117, "mean_absolute_difference_as_percent_of_the_mean_size": 13.6, "mean_absolute_difference_in_changes_between_members_as_percent_of_their_mean_size": 40.7}}}, {"quantity": "the change of work function, in eV", "methods_and_checks": ["Plane-wave PAW DFT in VASP 6.6.1, at 0 K with no vibrations. rev-vdW-DF2 relaxed the structures, and r²SCAN+rVV10, optB88-vdW and BEEF-vdW are single points on those. These calculations missed our marks against measured monolayers, as their changes of work function are off by 69 to 87%, mostly too negative, and their energies are unchecked. A second, harder search of 55 random layers found a packing over 0.1 eV lower for 3 of them, by up to 0.3 eV (16%). It moved their changes of work function, which depend strongly on the packing, by about 0.14 eV (12%) on average, and by up to 1.6 eV."], "members": [{"member": "R = 1H,1H,2H,2H-perfluorohexyl", "rev-vdW-DF2": 1.0, "r²SCAN+rVV10": 1.03, "optB88-vdW": 1.0, "BEEF-vdW": 1.0}, {"member": "R = pentafluorophenyl", "rev-vdW-DF2": 0.1, "r²SCAN+rVV10": 0.09, "optB88-vdW": 0.1, "BEEF-vdW": 0.11}, {"member": "R = 1H,1H,2H,2H-perfluorodecyl", "rev-vdW-DF2": 0.87, "r²SCAN+rVV10": 0.9, "optB88-vdW": 0.88, "BEEF-vdW": 0.87}], "agreement": {"margin": 0.3, "all methods": {"on_each_member's_sign": {"agree": 2, "disagree": 0, "too_close_to_tell": 1}, "on_each_pair's_order": {"agree": 2, "disagree": 0, "too_close_to_tell": 1}}, "r²SCAN+rVV10 against rev-vdW-DF2": {"on_each_member's_sign": {"agree": 2, "disagree": 0, "too_close_to_tell": 1}, "on_each_pair's_order": {"agree": 2, "disagree": 0, "too_close_to_tell": 1}, "mean_difference": 0.0167, "mean_absolute_difference_as_percent_of_the_mean_size": 3.6, "mean_absolute_difference_in_changes_between_members_as_percent_of_their_mean_size": 4.4}, "optB88-vdW against rev-vdW-DF2": {"on_each_member's_sign": {"agree": 2, "disagree": 0, "too_close_to_tell": 1}, "on_each_pair's_order": {"agree": 2, "disagree": 0, "too_close_to_tell": 1}, "mean_difference": 0.00333, "mean_absolute_difference_as_percent_of_the_mean_size": 0.5, "mean_absolute_difference_in_changes_between_members_as_percent_of_their_mean_size": 1.1}, "BEEF-vdW against rev-vdW-DF2": {"on_each_member's_sign": {"agree": 2, "disagree": 0, "too_close_to_tell": 1}, "on_each_pair's_order": {"agree": 2, "disagree": 0, "too_close_to_tell": 1}, "mean_difference": 0.00333, "mean_absolute_difference_as_percent_of_the_mean_size": 0.5, "mean_absolute_difference_in_changes_between_members_as_percent_of_their_mean_size": 1.1}}}]}